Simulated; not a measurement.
{"series": "One layer of MoS₂ on one polar layer", "what_changes": "the polar layer, and with it that layer's strain", "about": "These values are gathered from the members' own records, and the series may have further members that aren't given here. A pair of members is compared in the methods that have both. The methods disagree on it if two put it in opposite orders, each by more than any stated margin, and it's otherwise too close to tell if one is within that margin. Signs are counted likewise. A percentage is null where the mean size is within the margin. Agreement between methods doesn't show that they're right.", "quantities": [{"quantity": "the change in energy as the polar layer's dipole turns towards the semiconductor, in meV/Å²", "methods_and_checks": ["Plane-wave PAW DFT in VASP, for free-standing layers with static nuclei, each in its method's own structure. Any values in HSE06 or the RPA are instead single points on the r²SCAN+rVV10 structures. Each layer's type of structure is assumed, and it may never have been made in that form. These junctions weren't checked against measurements."], "members": [{"member": "CuBiP₂S₆, strained by +1.48%", "note": "Its own record lists a doubt.", "r²SCAN+rVV10": -1.38, "rev-vdW-DF2": -1.1, "optB86b-vdW": -1.13, "HSE06-D3(BJ)": -3.28}, {"member": "CuGaP₂Se₆, strained by +0.4%", "note": "Its own record lists a doubt.", "r²SCAN+rVV10": -1.51, "rev-vdW-DF2": -1.66, "optB86b-vdW": -1.68, "HSE06-D3(BJ)": -3.89}, {"member": "CuInP₂Se₆, strained by −1.14%", "note": "Its own record lists a doubt.", "r²SCAN+rVV10": -1.55, "rev-vdW-DF2": -1.59, "optB86b-vdW": -1.56, "HSE06-D3(BJ)": -3.55}, {"member": "CuInP₂S₆, strained by +4.2%", "note": "Its own record lists a doubt.", "r²SCAN+rVV10": -1.7, "rev-vdW-DF2": -1.53, "optB86b-vdW": -1.57, "HSE06-D3(BJ)": -3.83}, {"r²SCAN+rVV10": 0.93, "rev-vdW-DF2": 1.26, "optB86b-vdW": 1.15, "HSE06-D3(BJ)": 1.33}, {"member": "α-In₂Se₃-type Al₂Se₃, strained by −2.3%", "r²SCAN+rVV10": 0.32, "rev-vdW-DF2": 0.33, "HSE06-D3(BJ)": 0.53}, {"member": "α-In₂Se₃-type Ga₂S₃, strained by +1.92%", "r²SCAN+rVV10": 0.54, "rev-vdW-DF2": 0.74, "optB86b-vdW": 0.63, "HSE06-D3(BJ)": 0.58}]}, {"quantity": "the change in the potential's step as the polar layer's dipole turns towards the semiconductor, in V", "methods_and_checks": ["Plane-wave PAW DFT in VASP, for free-standing layers with static nuclei, each in its method's own structure. Any values in HSE06 or the RPA are instead single points on the r²SCAN+rVV10 structures. Each layer's type of structure is assumed, and it may never have been made in that form. These junctions weren't checked against measurements."], "members": [{"member": "CuBiP₂S₆, strained by +1.48%", "note": "Its own record lists a doubt.", "r²SCAN+rVV10": 0.551, "rev-vdW-DF2": 0.535, "optB86b-vdW": 0.535, "HSE06-D3(BJ)": 0.56}, {"member": "CuGaP₂Se₆, strained by +0.4%", "note": "Its own record lists a doubt.", "r²SCAN+rVV10": 0.678, "rev-vdW-DF2": 0.573, "optB86b-vdW": 0.579, "HSE06-D3(BJ)": 0.679}, {"member": "CuInP₂Se₆, strained by −1.14%", "note": "Its own record lists a doubt.", "r²SCAN+rVV10": 0.74, "rev-vdW-DF2": 0.648, "optB86b-vdW": 0.647, "HSE06-D3(BJ)": 0.747}, {"member": "CuInP₂S₆, strained by +4.2%", "note": "Its own record lists a doubt.", "r²SCAN+rVV10": 0.982, "rev-vdW-DF2": 0.821, "optB86b-vdW": 0.827, "HSE06-D3(BJ)": 1.011}, {"r²SCAN+rVV10": 2.416, "rev-vdW-DF2": 2.052, "optB86b-vdW": 2.078, "HSE06-D3(BJ)": 2.535}, {"member": "α-In₂Se₃-type Al₂Se₃, strained by −2.3%", "r²SCAN+rVV10": 3.97, "rev-vdW-DF2": 3.554, "optB86b-vdW": 3.578, "HSE06-D3(BJ)": 4.013}, {"member": "α-In₂Se₃-type Ga₂S₃, strained by +1.92%", "r²SCAN+rVV10": 3.017, "rev-vdW-DF2": 2.677, "optB86b-vdW": 2.709, "HSE06-D3(BJ)": 3.164}], "agreement": {"margin": 0.01, "all methods": {"on_each_member's_sign": {"agree": 7, "disagree": 0}, "on_each_pair's_order": {"agree": 21, "disagree": 0}}, "rev-vdW-DF2 against r²SCAN+rVV10": {"on_each_member's_sign": {"agree": 7, "disagree": 0}, "on_each_pair's_order": {"agree": 21, "disagree": 0}, "mean_difference": -0.213, "mean_absolute_difference_as_percent_of_the_mean_size": 12.1, "mean_absolute_difference_in_changes_between_members_as_percent_of_their_mean_size": 11.9}, "optB86b-vdW against r²SCAN+rVV10": {"on_each_member's_sign": {"agree": 7, "disagree": 0}, "on_each_pair's_order": {"agree": 21, "disagree": 0}, "mean_difference": -0.2, "mean_absolute_difference_as_percent_of_the_mean_size": 11.3, "mean_absolute_difference_in_changes_between_members_as_percent_of_their_mean_size": 11.0}, "HSE06-D3(BJ) against r²SCAN+rVV10": {"on_each_member's_sign": {"agree": 7, "disagree": 0}, "on_each_pair's_order": {"agree": 21, "disagree": 0}, "mean_difference": 0.0507, "mean_absolute_difference_as_percent_of_the_mean_size": 2.9, "mean_absolute_difference_in_changes_between_members_as_percent_of_their_mean_size": 4.2}}}, {"quantity": "the rise of the mean electrostatic potential at the semiconductor's atoms against the polar layer's as the polar layer's dipole turns towards the semiconductor, in V", "methods_and_checks": ["Plane-wave PAW DFT in VASP, for free-standing layers with static nuclei, each in its method's own structure. Any values in HSE06 or the RPA are instead single points on the r²SCAN+rVV10 structures. Each layer's type of structure is assumed, and it may never have been made in that form. These junctions weren't checked against measurements."], "members": [{"member": "CuBiP₂S₆, strained by +1.48%", "note": "Its own record lists a doubt.", "r²SCAN+rVV10": 0.277, "rev-vdW-DF2": 0.271, "optB86b-vdW": 0.271, "HSE06": 0.284}, {"member": "CuGaP₂Se₆, strained by +0.4%", "note": "Its own record lists a doubt.", "r²SCAN+rVV10": 0.306, "rev-vdW-DF2": 0.244, "rev-vdW-DF2 with spin–orbit coupling": 0.242, "optB86b-vdW": 0.247, "HSE06": 0.309}, {"member": "CuInP₂Se₆, strained by −1.14%", "note": "Its own record lists a doubt.", "r²SCAN+rVV10": 0.359, "rev-vdW-DF2": 0.312, "rev-vdW-DF2 with spin–orbit coupling": 0.31, "optB86b-vdW": 0.311, "HSE06": 0.365}, {"member": "CuInP₂S₆, strained by +4.2%", "note": "Its own record lists a doubt.", "r²SCAN+rVV10": 0.481, "rev-vdW-DF2": 0.395, "rev-vdW-DF2 with spin–orbit coupling": 0.395, "optB86b-vdW": 0.399, "HSE06": 0.501}, {"r²SCAN+rVV10": 1.158, "rev-vdW-DF2": 0.97, "rev-vdW-DF2 with spin–orbit coupling": 0.967, "optB86b-vdW": 0.984, "HSE06": 1.235}, {"member": "α-In₂Se₃-type Al₂Se₃, strained by −2.3%", "r²SCAN+rVV10": 1.966, "rev-vdW-DF2": 1.752, "rev-vdW-DF2 with spin–orbit coupling": 1.747, "optB86b-vdW": 1.766, "HSE06": 1.995}, {"member": "α-In₂Se₃-type Ga₂S₃, strained by +1.92%", "r²SCAN+rVV10": 1.482, "rev-vdW-DF2": 1.3, "rev-vdW-DF2 with spin–orbit coupling": 1.299, "optB86b-vdW": 1.318, "HSE06": 1.565}], "agreement": {"margin": 0.01, "all methods": {"on_each_member's_sign": {"agree": 7, "disagree": 0}, "on_each_pair's_order": {"agree": 20, "disagree": 1}}, "rev-vdW-DF2 against r²SCAN+rVV10": {"on_each_member's_sign": {"agree": 7, "disagree": 0}, "on_each_pair's_order": {"agree": 20, "disagree": 1}, "mean_difference": -0.112, "mean_absolute_difference_as_percent_of_the_mean_size": 13.0, "mean_absolute_difference_in_changes_between_members_as_percent_of_their_mean_size": 12.5}, "optB86b-vdW against r²SCAN+rVV10": {"on_each_member's_sign": {"agree": 7, "disagree": 0}, "on_each_pair's_order": {"agree": 20, "disagree": 1}, "mean_difference": -0.105, "mean_absolute_difference_as_percent_of_the_mean_size": 12.2, "mean_absolute_difference_in_changes_between_members_as_percent_of_their_mean_size": 11.4}, "HSE06 against r²SCAN+rVV10": {"on_each_member's_sign": {"agree": 7, "disagree": 0}, "on_each_pair's_order": {"agree": 21, "disagree": 0}, "mean_difference": 0.0321, "mean_absolute_difference_as_percent_of_the_mean_size": 3.7, "mean_absolute_difference_in_changes_between_members_as_percent_of_their_mean_size": 4.9}, "rev-vdW-DF2 with spin–orbit coupling against r²SCAN+rVV10": {"on_each_member's_sign": {"agree": 6, "disagree": 0}, "on_each_pair's_order": {"agree": 15, "disagree": 0}, "mean_difference": -0.132, "mean_absolute_difference_as_percent_of_the_mean_size": 13.8, "mean_absolute_difference_in_changes_between_members_as_percent_of_their_mean_size": 10.8}}}, {"quantity": "the rise of the semiconductor's valence edge against the polar layer's as the polar layer's dipole turns towards the semiconductor, in eV", "methods_and_checks": ["Plane-wave PAW DFT in VASP, for free-standing layers with static nuclei, each in its method's own structure. Any values in HSE06 or the RPA are instead single points on the r²SCAN+rVV10 structures. Each layer's type of structure is assumed, and it may never have been made in that form. These junctions weren't checked against measurements."], "members": [{"member": "CuBiP₂S₆, strained by +1.48%", "note": "Its own record lists a doubt.", "HSE06": -0.228}, {"member": "CuGaP₂Se₆, strained by +0.4%", "note": "Its own record lists a doubt.", "r²SCAN+rVV10": -0.291, "rev-vdW-DF2 with spin–orbit coupling": -0.222, "HSE06": -0.303}, {"member": "CuInP₂Se₆, strained by −1.14%", "note": "Its own record lists a doubt.", "rev-vdW-DF2 with spin–orbit coupling": -0.292, "HSE06": -0.364}, {"member": "CuInP₂S₆, strained by +4.2%", "note": "Its own record lists a doubt.", "r²SCAN+rVV10": -0.446, "rev-vdW-DF2": -0.369, "rev-vdW-DF2 with spin–orbit coupling": -0.367, "optB86b-vdW": -0.371, "HSE06": -0.481}, {"member": "α-In₂Se₃-type Ga₂S₃, strained by +1.92%", "r²SCAN+rVV10": -1.421, "rev-vdW-DF2 with spin–orbit coupling": -1.308, "optB86b-vdW": -1.281}], "agreement": {"margin": 0.02, "all methods": {"on_each_member's_sign": {"agree": 4, "disagree": 0}, "on_each_pair's_order": {"agree": 5, "disagree": 0}}, "rev-vdW-DF2 with spin–orbit coupling against HSE06": {"on_each_member's_sign": {"agree": 3, "disagree": 0}, "on_each_pair's_order": {"agree": 3, "disagree": 0}, "mean_difference": 0.089, "mean_absolute_difference_as_percent_of_the_mean_size": 23.3, "mean_absolute_difference_in_changes_between_members_as_percent_of_their_mean_size": 23.6}, "r²SCAN+rVV10 against HSE06": {"on_each_member's_sign": {"agree": 2, "disagree": 0}, "on_each_pair's_order": {"agree": 1, "disagree": 0}, "mean_difference": 0.0235, "mean_absolute_difference_as_percent_of_the_mean_size": 6.0, "mean_absolute_difference_in_changes_between_members_as_percent_of_their_mean_size": 12.9}}}, {"quantity": "the rise of the semiconductor's conduction edge against the polar layer's as the polar layer's dipole turns towards the semiconductor, in eV", "methods_and_checks": ["Plane-wave PAW DFT in VASP, for free-standing layers with static nuclei, each in its method's own structure. Any values in HSE06 or the RPA are instead single points on the r²SCAN+rVV10 structures. Each layer's type of structure is assumed, and it may never have been made in that form. These junctions weren't checked against measurements."], "members": [{"member": "CuBiP₂S₆, strained by +1.48%", "note": "Its own record lists a doubt.", "rev-vdW-DF2": -0.364, "optB86b-vdW": -0.371}, {"member": "CuGaP₂Se₆, strained by +0.4%", "note": "Its own record lists a doubt.", "r²SCAN+rVV10": -0.332, "rev-vdW-DF2": -0.296, "rev-vdW-DF2 with spin–orbit coupling": -0.296, "HSE06": -0.338}, {"member": "CuInP₂Se₆, strained by −1.14%", "note": "Its own record lists a doubt.", "r²SCAN+rVV10": -0.395, "rev-vdW-DF2": -0.327, "rev-vdW-DF2 with spin–orbit coupling": -0.325, "optB86b-vdW": -0.322, "HSE06": -0.397}, {"member": "CuInP₂S₆, strained by +4.2%", "note": "Its own record lists a doubt.", "r²SCAN+rVV10": -0.513, "rev-vdW-DF2": -0.45, "rev-vdW-DF2 with spin–orbit coupling": -0.449, "optB86b-vdW": -0.451, "HSE06": -0.535}, {"r²SCAN+rVV10": -1.126, "rev-vdW-DF2": -0.968, "rev-vdW-DF2 with spin–orbit coupling": -0.963, "optB86b-vdW": -0.981, "HSE06": -1.253}, {"member": "α-In₂Se₃-type Al₂Se₃, strained by −2.3%", "rev-vdW-DF2": -2.01, "rev-vdW-DF2 with spin–orbit coupling": -1.984, "optB86b-vdW": -2.021}, {"member": "α-In₂Se₃-type Ga₂S₃, strained by +1.92%", "r²SCAN+rVV10": -1.476, "HSE06": -1.588}], "agreement": {"margin": 0.02, "all methods": {"on_each_member's_sign": {"agree": 7, "disagree": 0}, "on_each_pair's_order": {"agree": 18, "disagree": 0}}, "optB86b-vdW against rev-vdW-DF2": {"on_each_member's_sign": {"agree": 5, "disagree": 0}, "on_each_pair's_order": {"agree": 10, "disagree": 0}, "mean_difference": -0.0054, "mean_absolute_difference_as_percent_of_the_mean_size": 0.9, "mean_absolute_difference_in_changes_between_members_as_percent_of_their_mean_size": 1.2}, "r²SCAN+rVV10 against rev-vdW-DF2": {"on_each_member's_sign": {"agree": 4, "disagree": 0}, "on_each_pair's_order": {"agree": 6, "disagree": 0}, "mean_difference": -0.0812, "mean_absolute_difference_as_percent_of_the_mean_size": 15.9, "mean_absolute_difference_in_changes_between_members_as_percent_of_their_mean_size": 17.3}, "rev-vdW-DF2 with spin–orbit coupling against rev-vdW-DF2": {"on_each_member's_sign": {"agree": 5, "disagree": 0}, "on_each_pair's_order": {"agree": 10, "disagree": 0}, "mean_difference": 0.0068, "mean_absolute_difference_as_percent_of_the_mean_size": 0.8, "mean_absolute_difference_in_changes_between_members_as_percent_of_their_mean_size": 1.4}, "HSE06 against rev-vdW-DF2": {"on_each_member's_sign": {"agree": 4, "disagree": 0}, "on_each_pair's_order": {"agree": 6, "disagree": 0}, "mean_difference": -0.12, "mean_absolute_difference_as_percent_of_the_mean_size": 23.6, "mean_absolute_difference_in_changes_between_members_as_percent_of_their_mean_size": 34.8}}}, {"quantity": "the gap with the dipole towards the semiconductor, in eV", "methods_and_checks": ["Plane-wave PAW DFT in VASP, for free-standing layers with static nuclei, each in its method's own structure. Any values in HSE06 or the RPA are instead single points on the r²SCAN+rVV10 structures. Each layer's type of structure is assumed, and it may never have been made in that form. These junctions weren't checked against measurements."], "members": [{"member": "CuBiP₂S₆, strained by +1.48%", "note": "Its own record lists a doubt.", "r²SCAN+rVV10": 1.65, "rev-vdW-DF2": 1.663, "optB86b-vdW": 1.679, "HSE06": 2.069}, {"member": "CuGaP₂Se₆, strained by +0.4%", "note": "Its own record lists a doubt.", "r²SCAN+rVV10": 1.312, "rev-vdW-DF2": 0.961, "rev-vdW-DF2 with spin–orbit coupling": 0.903, "optB86b-vdW": 0.98, "HSE06": 1.926}, {"member": "CuInP₂Se₆, strained by −1.14%", "note": "Its own record lists a doubt.", "r²SCAN+rVV10": 1.253, "rev-vdW-DF2": 1.06, "rev-vdW-DF2 with spin–orbit coupling": 0.999, "optB86b-vdW": 1.079, "HSE06": 1.796}, {"member": "CuInP₂S₆, strained by +4.2%", "note": "Its own record lists a doubt.", "r²SCAN+rVV10": 1.571, "rev-vdW-DF2": 1.309, "rev-vdW-DF2 with spin–orbit coupling": 1.236, "optB86b-vdW": 1.326, "HSE06": 2.084}, {"r²SCAN+rVV10": 1.081, "rev-vdW-DF2": 0.779, "rev-vdW-DF2 with spin–orbit coupling": 0.765, "optB86b-vdW": 0.801, "HSE06": 1.435}, {"member": "α-In₂Se₃-type Al₂Se₃, strained by −2.3%", "r²SCAN+rVV10": 0.36, "HSE06": 0.727}, {"member": "α-In₂Se₃-type Ga₂S₃, strained by +1.92%", "r²SCAN+rVV10": 1.435, "rev-vdW-DF2": 1.328, "rev-vdW-DF2 with spin–orbit coupling": 1.322, "optB86b-vdW": 1.338, "HSE06": 1.853}]}, {"quantity": "the gap with the dipole away from the semiconductor, in eV", "methods_and_checks": ["Plane-wave PAW DFT in VASP, for free-standing layers with static nuclei, each in its method's own structure. Any values in HSE06 or the RPA are instead single points on the r²SCAN+rVV10 structures. Each layer's type of structure is assumed, and it may never have been made in that form. These junctions weren't checked against measurements."], "members": [{"member": "CuBiP₂S₆, strained by +1.48%", "note": "Its own record lists a doubt.", "r²SCAN+rVV10": 1.681, "rev-vdW-DF2": 1.596, "optB86b-vdW": 1.617, "HSE06": 2.104}, {"member": "CuGaP₂Se₆, strained by +0.4%", "note": "Its own record lists a doubt.", "r²SCAN+rVV10": 1.252, "rev-vdW-DF2": 0.886, "rev-vdW-DF2 with spin–orbit coupling": 0.829, "optB86b-vdW": 0.908, "HSE06": 1.833}, {"member": "CuInP₂Se₆, strained by −1.14%", "note": "Its own record lists a doubt.", "r²SCAN+rVV10": 1.509, "rev-vdW-DF2": 1.025, "rev-vdW-DF2 with spin–orbit coupling": 0.965, "optB86b-vdW": 1.041, "HSE06": 2.136}, {"member": "CuInP₂S₆, strained by +4.2%", "note": "Its own record lists a doubt.", "r²SCAN+rVV10": 1.057, "rev-vdW-DF2": 0.859, "rev-vdW-DF2 with spin–orbit coupling": 0.787, "optB86b-vdW": 0.875, "HSE06": 1.547}, {"r²SCAN+rVV10": 0.45, "rev-vdW-DF2": 0.402, "optB86b-vdW": 0.412, "HSE06": 0.73}, {"member": "α-In₂Se₃-type Al₂Se₃, strained by −2.3%", "r²SCAN+rVV10": 1.234, "rev-vdW-DF2": 1.146, "rev-vdW-DF2 with spin–orbit coupling": 1.08, "optB86b-vdW": 1.155, "HSE06": 1.631}, {"member": "α-In₂Se₃-type Ga₂S₃, strained by +1.92%", "r²SCAN+rVV10": 0.95, "rev-vdW-DF2": 0.765, "rev-vdW-DF2 with spin–orbit coupling": 0.693, "optB86b-vdW": 0.781, "HSE06": 1.368}]}]}